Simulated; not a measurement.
{"material": "P-4m2 AlGaAs₂(112) [zincblende (110)] on Cmce KO(110)", "family": "junctions of semiconductors and insulators", "design": {"substrate": "KO", "film": "AlGaAs2", "fit": 1}, "method": "One abrupt interface between two stoichiometric slabs in vacuum, at 0 K, with the film strained to the substrate. Indices are on the axes of each space group's standard setting. Each crystal was relaxed beforehand in r²SCAN+rVV10 in VASP. The learned potential PET-MAD ranked its faces and endings, and with D3 chose the arrangement, and but for magnetic metals and some other magnets set the film's thinning and inner displacements and each slab's far face, which DFT holds as they are. r²SCAN+rVV10 in our DFT code (PAW, 480 eV, dipole correction) relaxed up to 6 Å on each side of the interface, and the same atoms of each slab alone, for up to three pairs of endings. The values are those of the pair with the highest work of separation less the cost of its two cuts, which is the potential's less what the bare slabs gain in DFT. Band edges are those of the unstrained bulk crystals in HSE06, plus any spin–orbit shift from r²SCAN in VASP, lined up by the atoms' potentials in each slab's middle, and followed to the interface along any field there.", "check_against_measurements": {"summary": "The valence offsets were compared with published measurements on 103 pairs, whatever face was measured, and the conduction offsets on 40, many of them derived from measured gaps. They were 0.91 and 0.93 eV off (root mean square). Half of the valence offsets were within 0.38 eV, but 19 missed by over 1 eV, and the worst by 3.9 eV. Sorted afterwards, those with a face that is said to be made neutral by a partly filled plane, or with a warning of a field, did no better than predicting no change, and those with a gap of over 6 eV were about 1.2 eV off. The work and the dipole are unchecked. About a fifth of the library was added after this comparison: most of its magnets, ordered alloys and semimetals, every crystal of over 24 atoms, and those with Pr, Nd or a noble gas.", "properties": {"valence offset": {"bar": "missed, with a mean error in a change of 0.92 eV, against a bar of 0.35 and 1.76 for predicting no change", "least_change_taken_as_resolved": "0.95 eV"}, "conduction offset": {"bar": "missed, with a mean error in a change of 0.70 eV, against a bar of 0.35 and 1.42 for predicting no change", "least_change_taken_as_resolved": "0.95 eV"}}}, "warnings": ["AlGaAs₂ is a small ordered cell, which stands for a crystal whose mixed atoms are usually disordered. Its gap and band edges may differ from a random one's by a few tenths of an eV.", "Nothing tests how far the two crystals would react in time, or whether this interface could be grown. Other faces, endings or oxygen contents can give very different values."], "caution": "Some of these results are doubtful; see the notes after them.", "substrate": {"formula": "KO", "space_group": "Cmce", "lattice_lengths_A": [6.664, 6.911, 6.423], "face": "(110)", "cells_in_the_ending": 1, "outer_planes_before_relaxing": "KO, KO at 0.9 Å, KO at 2.4 Å", "on_the_relaxed_bare_face": "each element's outermost atom lies at a depth of 0.0 Å for K and 0.2 Å for O", "hse06_gap_eV": 4.24, "r2scan_rvv10_gap_without_spin_orbit_coupling_eV": 2.93, "spin_orbit_coupling_included": false, "bare_ionisation_energy_eV": 3.61, "bare_electron_affinity_eV": -0.63}, "film": {"formula": "AlGaAs2", "space_group": "P-4m2", "lattice_lengths_A": [3.996, 3.996, 5.672], "face": "(112)", "cells_in_the_ending": 1, "outer_planes_before_relaxing": "AlGaAs₂, AlGaAs₂ at 2.0 Å", "on_the_relaxed_bare_face": "each element's outermost atom lies at a depth of 0.0 Å for As, 0.7 Å for Ga and 0.7 Å for Al", "note": "The lattice lengths are the unstrained crystal's, and the bare levels the strained film's.", "hse06_gap_eV": 1.75, "r2scan_rvv10_gap_without_spin_orbit_coupling_eV": 1.46, "spin_orbit_coupling_included": true, "bare_ionisation_energy_eV": 5.5, "bare_electron_affinity_eV": 3.75}, "fit": "2 cells of AlGaAs₂(112) on 3 of KO(110), with [11-1] along [1-1-2], in 92.5 Å² and 184 atoms; the film is strained by +4.0% and −1.7% in the plane and −0.7% along its normal", "values": {"valence_offset_eV": 0.03, "conduction_offset_eV": -2.46, "work_of_separation_J_per_m2": 0.6, "shortest_distance_across_A": 1.79, "interface_dipole_eV": 1.92, "alignment": "between types I and II, as the two valence edges are nearly level"}, "standard_errors": {}, "definitions": {"valence_offset_eV": "The film's valence edge less the substrate's.", "conduction_offset_eV": "The film's conduction edge less the substrate's.", "work_of_separation_J_per_m2": "The energy to part the interface into two relaxed slabs, with the film still strained.", "shortest_distance_across_A": "The shortest distance between an atom of the substrate and one of the film.", "interface_dipole_eV": "How far joining raises the film's levels against the substrate's, from where a common vacuum level puts them."}, "search": ["the learned potential PET-MAD, with D3's dispersion, relaxed 32 placings, and has a work of separation of 0.71 J/m² for this one", "KO ends, before relaxing and in one cell of its face, in KO, KO at 0.9 Å, KO at 2.4 Å", "AlGaAs₂ ends, before relaxing and in one cell of its face, in AlGaAs₂, AlGaAs₂ at 2.0 Å", "AlGaAs₂'s indices are on its ordered cell's axes, and its (112) is the (110) face of its parent zincblende"], "other_endings": [], "bonding": "shortest distance across 1.79 Å (Al–O, the film's atom first); contacts within 1.17 times their covalent radii and 0.7 Å of both atoms' shortest: Al–O 1.1 per nm² at 1.79 Å, As–K 7.6 per nm² at 3.26–3.61 Å, Ga–K 1.1 per nm² at 3.40 Å", "structure": {"cell_A": [[4.8, 6.424, 0.0], [-9.6, 6.424, 0.0], [0.0, 0.0, 53.76]], "symbols": "K O O K K O O K K O O K K O O K K O O K K O O K K O O K K O O K K O O K K O O K K O O K K O O K K O O K K O O K K O O K K O O K K O O K K O O K K O O K K O O K K O O K K O O K K O O K K O O K As Ga Al As As Ga Al As As Ga Al As As Ga Al As As Ga Al As As Ga Al As As Ga Al As As Ga Al As As Ga Al As As Ga Al As As Ga Al As As Ga Al As As Ga Al As As Ga Al As As Ga Al As As Ga Al As As Ga Al As As Ga Al As As Ga Al As As Ga Al As As Ga Al As As Ga Al As", "substrate_atoms": 96, "positions_from_the_learned_potential_A": [[-5.9, 5.01, 6.82], [-8.29, 5.95, 6.98], [-2.58, 6.86, 7.76], [-0.09, 8.03, 7.66], [-3.37, 11.25, 9.28], [-0.95, 10.07, 9.17], [-0.09, 9.18, 10.04], [-2.46, 8.04, 10.1], [-5.69, 4.82, 11.62], [-8.08, 5.98, 11.63], [-2.4, 6.87, 12.48], [-4.79, 8.03, 12.49], [-3.2, 11.24, 14.02], [-0.79, 10.08, 14.03], [-4.71, 9.19, 14.88], [-2.3, 8.03, 14.89], [-5.51, 4.82, 16.42], [-7.9, 5.98, 16.43], [-2.22, 6.87, 17.28], [-4.61, 8.03, 17.29], [-3.03, 11.24, 18.82], [-5.42, 3.66, 18.83], [-4.52, 9.18, 19.62], [-2.05, 7.99, 19.72], [-5.38, 4.68, 21.35], [-7.63, 5.96, 21.18], [-2.06, 6.78, 22.21], [-4.38, 7.86, 21.77], [-7.66, 5.26, 23.86], [-5.27, 3.82, 23.96], [-4.44, 9.78, 23.34], [-2.45, 8.44, 24.56], [3.7, 5.01, 6.82], [1.31, 5.95, 6.98], [-7.38, 6.86, 7.76], [-4.89, 8.03, 7.66], [1.43, 4.82, 9.28], [-5.75, 10.07, 9.17], [-4.89, 9.18, 10.04], [-7.26, 8.04, 10.1], [-5.69, 11.24, 11.62], [1.52, 5.98, 11.63], [-7.2, 6.87, 12.48], [0.01, 1.61, 12.49], [1.6, 4.82, 14.02], [-5.59, 10.08, 14.03], [0.09, 2.77, 14.88], [-7.1, 8.03, 14.89], [-5.51, 11.24, 16.42], [1.7, 5.98, 16.43], [-7.02, 6.87, 17.28], [0.19, 1.61, 17.29], [1.77, 4.82, 18.82], [-5.42, 10.08, 18.83], [0.28, 2.75, 19.61], [-6.92, 8.04, 19.63], [-5.35, 11.21, 21.32], [1.78, 6.05, 21.34], [-6.76, 6.89, 21.97], [0.36, 1.48, 21.85], [1.63, 5.02, 23.88], [-5.36, 10.84, 23.83], [0.72, 2.67, 24.02], [-6.48, 8.52, 24.1], [-1.1, 5.01, 6.82], [-3.49, 5.95, 6.98], [2.22, 6.86, 7.76], [-0.09, 1.61, 7.66], [-3.37, 4.82, 9.28], [-0.95, 3.65, 9.17], [-0.09, 2.76, 10.04], [2.34, 8.04, 10.1], [-0.89, 4.82, 11.62], [-3.28, 5.98, 11.63], [2.4, 6.87, 12.48], [0.01, 8.03, 12.49], [-3.2, 4.82, 14.02], [-0.79, 3.66, 14.03], [0.09, 9.19, 14.88], [-2.3, 1.61, 14.89], [-0.71, 4.82, 16.42], [-3.1, 5.98, 16.43], [2.58, 6.87, 17.28], [0.19, 8.03, 17.29], [-3.03, 4.82, 18.82], [-0.62, 3.66, 18.83], [0.25, 9.19, 19.68], [-2.18, 1.63, 19.77], [-0.46, 4.78, 21.2], [-2.84, 5.86, 21.31], [2.65, 6.96, 22.16], [0.31, 7.99, 22.45], [-2.67, 4.63, 23.74], [-0.43, 3.38, 23.42], [-0.01, 9.19, 24.92], [-1.24, 1.24, 24.66], [-4.41, 9.93, 46.94], [0.61, 9.02, 46.26], [-1.78, 5.82, 46.28], [-6.84, 6.73, 46.93], [-3.36, 6.83, 44.74], [-3.34, 9.27, 44.81], [-5.73, 6.07, 44.84], [-0.96, 10.05, 44.73], [-6.92, 6.81, 42.78], [-2.11, 6.05, 42.75], [0.29, 9.28, 42.74], [-4.53, 10.05, 42.76], [-0.95, 10.04, 40.78], [-5.72, 6.06, 40.77], [-3.32, 9.27, 40.77], [-3.35, 6.84, 40.77], [-4.55, 10.05, 38.79], [0.28, 9.28, 38.79], [-2.12, 6.07, 38.78], [-6.94, 6.84, 38.78], [-3.34, 6.84, 36.8], [-3.32, 9.28, 36.8], [-5.71, 6.07, 36.8], [-0.94, 10.06, 36.79], [-6.94, 6.85, 34.81], [-2.11, 6.08, 34.81], [0.29, 9.29, 34.81], [-4.53, 10.07, 34.8], [-0.93, 10.07, 32.82], [-5.71, 6.08, 32.82], [-3.3, 9.3, 32.82], [-3.33, 6.86, 32.82], [-4.52, 10.05, 30.84], [0.27, 9.3, 30.78], [-2.11, 6.08, 30.86], [-6.9, 6.84, 30.8], [-3.32, 6.86, 28.85], [-3.3, 9.31, 28.82], [-5.68, 6.0, 28.8], [-0.91, 10.01, 28.69], [-6.9, 6.76, 26.79], [-1.73, 5.84, 27.34], [0.4, 9.2, 26.68], [-4.52, 9.94, 26.74], [0.39, 6.72, 46.94], [-4.19, 12.23, 46.26], [-6.58, 9.03, 46.28], [-2.04, 3.52, 46.93], [1.44, 3.62, 44.74], [1.46, 6.06, 44.81], [-0.93, 2.86, 44.84], [3.84, 6.84, 44.73], [-2.12, 3.6, 42.78], [-6.91, 9.26, 42.75], [-4.51, 12.49, 42.74], [0.27, 6.83, 42.76], [3.85, 6.83, 40.78], [-0.92, 2.85, 40.77], [1.48, 6.06, 40.77], [1.45, 3.63, 40.77], [0.25, 6.84, 38.79], [-4.52, 12.49, 38.79], [-6.92, 9.28, 38.78], [-2.14, 3.63, 38.78], [1.46, 3.63, 36.8], [1.48, 6.07, 36.8], [-0.91, 2.86, 36.8], [3.86, 6.85, 36.79], [-2.14, 3.64, 34.81], [-6.91, 9.29, 34.81], [-4.51, 12.5, 34.81], [0.27, 6.86, 34.8], [3.87, 6.86, 32.82], [-0.91, 2.87, 32.82], [1.5, 6.09, 32.82], [1.47, 3.65, 32.82], [0.26, 6.86, 30.84], [-4.49, 12.5, 30.87], [-6.89, 9.28, 30.88], [-2.15, 3.64, 30.84], [1.39, 3.67, 28.95], [1.43, 6.11, 28.81], [-0.98, 2.88, 28.83], [3.81, 6.87, 28.88], [-2.05, 3.57, 26.76], [-6.66, 9.07, 27.48], [-4.22, 12.2, 27.46], [0.41, 6.73, 26.66]], "relaxed_positions_A": [[-5.9, 5.01, 6.82], [-8.29, 5.95, 6.98], [-2.58, 6.86, 7.76], [-0.09, 8.03, 7.66], [-3.37, 11.25, 9.28], [-0.95, 10.07, 9.17], [-0.09, 9.18, 10.04], [-2.46, 8.04, 10.1], [-5.69, 4.82, 11.62], [-8.08, 5.98, 11.63], [-2.4, 6.87, 12.48], [-4.79, 8.03, 12.49], [-3.2, 11.24, 14.02], [-0.79, 10.08, 14.03], [-4.71, 9.19, 14.88], [-2.3, 8.03, 14.89], [-5.51, 4.82, 16.42], [-7.9, 5.98, 16.43], [-2.22, 6.87, 17.28], [-4.61, 8.03, 17.29], [-3.03, 11.24, 18.82], [-5.42, 3.66, 18.83], [-4.52, 9.18, 19.62], [-2.05, 7.99, 19.7], [-5.36, 4.71, 21.32], [-7.62, 5.96, 21.19], [-2.06, 6.79, 22.21], [-4.37, 7.88, 21.77], [-7.64, 5.27, 23.8], [-5.26, 3.82, 23.98], [-4.45, 9.81, 23.37], [-2.45, 8.44, 24.45], [3.7, 5.01, 6.82], [1.31, 5.95, 6.98], [-7.38, 6.86, 7.76], [-4.89, 8.03, 7.66], [1.43, 4.82, 9.28], [-5.75, 10.07, 9.17], [-4.89, 9.18, 10.04], [-7.26, 8.04, 10.1], [-5.69, 11.24, 11.62], [1.52, 5.98, 11.63], [-7.2, 6.87, 12.48], [0.01, 1.61, 12.49], [1.6, 4.82, 14.02], [-5.59, 10.08, 14.03], [0.09, 2.77, 14.88], [-7.1, 8.03, 14.89], [-5.51, 11.24, 16.42], [1.7, 5.98, 16.43], [-7.02, 6.87, 17.28], [0.19, 1.61, 17.29], [1.77, 4.82, 18.82], [-5.42, 10.08, 18.83], [0.28, 2.76, 19.62], [-6.92, 8.04, 19.62], [-5.35, 11.21, 21.33], [1.79, 6.05, 21.34], [-6.75, 6.9, 21.96], [0.37, 1.49, 21.85], [1.63, 5.04, 23.85], [-5.34, 10.87, 23.9], [0.74, 2.68, 24.03], [-6.5, 8.52, 24.06], [-1.1, 5.01, 6.82], [-3.49, 5.95, 6.98], [2.22, 6.86, 7.76], [-0.09, 1.61, 7.66], [-3.37, 4.82, 9.28], [-0.95, 3.65, 9.17], [-0.09, 2.76, 10.04], [2.34, 8.04, 10.1], [-0.89, 4.82, 11.62], [-3.28, 5.98, 11.63], [2.4, 6.87, 12.48], [0.01, 8.03, 12.49], [-3.2, 4.82, 14.02], [-0.79, 3.66, 14.03], [0.09, 9.19, 14.88], [-2.3, 1.61, 14.89], [-0.71, 4.82, 16.42], [-3.1, 5.98, 16.43], [2.58, 6.87, 17.28], [0.19, 8.03, 17.29], [-3.03, 4.82, 18.82], [-0.62, 3.66, 18.83], [0.25, 9.2, 19.69], [-2.17, 1.62, 19.75], [-0.46, 4.78, 21.2], [-2.84, 5.88, 21.31], [2.66, 6.96, 22.16], [0.31, 8.01, 22.39], [-2.66, 4.61, 23.68], [-0.42, 3.39, 23.47], [-0.04, 9.19, 24.95], [-1.22, 1.21, 24.6], [-4.42, 9.9, 46.95], [0.6, 8.99, 46.27], [-1.79, 5.8, 46.29], [-6.85, 6.71, 46.94], [-3.37, 6.81, 44.75], [-3.35, 9.25, 44.82], [-5.74, 6.05, 44.85], [-0.96, 10.03, 44.74], [-6.93, 6.79, 42.79], [-2.12, 6.02, 42.76], [0.29, 9.25, 42.75], [-4.54, 10.02, 42.77], [-0.96, 10.02, 40.79], [-5.73, 6.04, 40.78], [-3.33, 9.25, 40.78], [-3.35, 6.82, 40.78], [-4.55, 10.03, 38.8], [0.27, 9.26, 38.79], [-2.13, 6.05, 38.79], [-6.95, 6.82, 38.79], [-3.35, 6.82, 36.81], [-3.32, 9.26, 36.81], [-5.72, 6.05, 36.8], [-0.94, 10.04, 36.8], [-6.95, 6.83, 34.82], [-2.12, 6.06, 34.82], [0.28, 9.27, 34.82], [-4.54, 10.04, 34.81], [-0.94, 10.05, 32.83], [-5.72, 6.06, 32.83], [-3.31, 9.28, 32.83], [-3.34, 6.84, 32.83], [-4.52, 10.03, 30.84], [0.26, 9.28, 30.79], [-2.11, 6.05, 30.86], [-6.9, 6.82, 30.81], [-3.34, 6.84, 28.85], [-3.31, 9.29, 28.81], [-5.7, 5.99, 28.8], [-0.91, 9.99, 28.7], [-6.88, 6.75, 26.77], [-1.71, 5.84, 27.34], [0.41, 9.19, 26.68], [-4.5, 9.93, 26.72], [0.38, 6.69, 46.95], [-4.2, 12.21, 46.27], [-6.59, 9.01, 46.29], [-2.05, 3.49, 46.94], [1.43, 3.6, 44.75], [1.45, 6.03, 44.82], [-0.94, 2.83, 44.85], [3.84, 6.82, 44.74], [-2.13, 3.58, 42.79], [-6.92, 9.24, 42.76], [-4.51, 12.46, 42.75], [0.26, 6.81, 42.77], [3.84, 6.81, 40.79], [-0.93, 2.83, 40.78], [1.47, 6.04, 40.78], [1.45, 3.6, 40.78], [0.25, 6.82, 38.8], [-4.53, 12.47, 38.79], [-6.93, 9.26, 38.79], [-2.15, 3.61, 38.79], [1.45, 3.61, 36.81], [1.48, 6.05, 36.81], [-0.92, 2.84, 36.8], [3.86, 6.83, 36.8], [-2.15, 3.62, 34.82], [-6.92, 9.27, 34.82], [-4.52, 12.48, 34.82], [0.26, 6.83, 34.81], [3.86, 6.83, 32.83], [-0.92, 2.85, 32.83], [1.49, 6.06, 32.83], [1.46, 3.63, 32.83], [0.26, 6.84, 30.84], [-4.49, 12.48, 30.87], [-6.9, 9.26, 30.88], [-2.15, 3.62, 30.85], [1.39, 3.65, 28.95], [1.44, 6.09, 28.8], [-0.98, 2.88, 28.81], [3.81, 6.86, 28.88], [-2.04, 3.56, 26.74], [-6.68, 9.08, 27.41], [-4.21, 12.2, 27.43], [0.43, 6.72, 26.66]], "largest_force_eV_per_A": 0.021}, "notes_on_the_results": {"warnings": ["The joined cell has rearranged, moving an atom of O in KO by 1.3 Å, and another search could end elsewhere."]}, "run_times": ["structure search with the learned potential PET-MAD and D3 (184 atoms): 366 s on 16 vCPUs (AMD EPYC).", "r²SCAN+rVV10 potentials and edges of a bulk crystal in our DFT code, 2 runs (4 to 8 atoms): 4 to 7 s each on 16 vCPUs (AMD EPYC, Intel Xeon).", "HSE06 band edges of a bulk crystal in our DFT code, 2 runs (4 to 8 atoms): 7 to 9 s each on 16 vCPUs (AMD EPYC).", "r²SCAN+rVV10 relaxation of a slab in our DFT code, 3 runs (88 to 184 atoms): 115 to 1,205 s each on 16 vCPUs (Intel Xeon).", "r²SCAN+rVV10 single point of a slab in our DFT code, 3 runs (88 to 184 atoms): 89 to 779 s each on 16 vCPUs (Intel Xeon)."]}